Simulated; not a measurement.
{"series": "Rh clusters on monolayer 1T-SnS₂", "what_changes": "the number of atoms", "about": "These values are gathered from the members' own records, and the series may have further members that aren't given here. A pair of members is compared in the methods that have both. The methods disagree on it if two put it in opposite orders, each by more than any stated margin, and it's otherwise too close to tell if one is within that margin. Signs are counted likewise. A percentage is null where the mean size is within the margin. Agreement between methods doesn't show that they're right.", "quantities": [{"quantity": "heaped less flat, for the whole cluster (positive if flat is lower), in eV", "methods_and_checks": ["Slab DFT in our DFT code, on the lowest flat and heaped clusters that a search with learned potentials and DFT found. Each semilocal method relaxed those, and any hybrid's or VASP's values are single points. A positive binding is a gain. One that breaks or much stretches a bond of the slab counts as reacted, and is used only where no other was found, or where most clusters react. A cluster is heaped if an atom sits on top of others, or stands over 1.2 Å above one and clearly further from the slab, so an upright one counts. Any other is called flat, and can be tilted, puckered or even three-dimensional. Either may be a saddle. This method missed our own marks against measurements. In r²SCAN+rVV10, dimers' binding on metals had a median error of 47% (0.09 eV; always guessing the measured median gives 34%), too strong in 6 of 14, with the right sign in 10 of 11 changes over 0.1 eV. Lone atoms' binding, nearly all on metals, had a median error of 26% (0.53 eV; always guessing the measured median gives 15%), too strong in 21 of 26, with the right sign in 48 of 62 changes over 0.1 eV. Whether the flat cluster of six is the lower gave the observed wetting in 50 of 59 pairs, and wrongly said 'wets' in 9 and 'does not wet' in 0, while guessing that metals alone are wetted gets 50. No nitride, silica or passivated face was among these. The search can miss a form's lowest cluster, and the slab, its mesh or a sheet's cell can be too small. A search of twice the effort from another seed, on 25 random pairs whose surface mostly stays intact, ended over 0.1 eV lower for 8 of 129 structures and as much higher for 1 (by at most 1.2 eV, or 11% of that one's binding against free atoms). It found 6 forms that the first hadn't, and missed 3. With a denser mesh (and a metal one layer thicker) or a wider sheet, the binding per atom of 12 clusters of four against free atoms moved by at most 0.09 eV (2%). Heaped less flat moved by at most 0.11 eV (10% of its mean size), but for one case whose new search missed the lowest heap, by 2.0 eV."], "members": [{"member": "2 atoms", "note": "Its flat form's atoms differ in height by 1.3 Å, so that form isn't a level layer. A reacted structure lies 2.5 eV lower in r²SCAN+rVV10. Its own record lists doubts.", "r²SCAN+rVV10": 0.95, "HSE06+D3(BJ)": 0.78}, {"member": "4 atoms", "note": "Its flat form's atoms differ in height by 1.2 Å, so that form isn't a level layer. A reacted structure lies 4.7 eV lower in r²SCAN+rVV10. Its own record lists doubts.", "r²SCAN+rVV10": 1.33, "PBEsol": 1.78, "rev-vdW-DF2": 1.52, "HSE06+D3(BJ)": 1.32}, {"member": "6 atoms", "note": "Its flat form's atoms differ in height by 2.1 Å, so that form isn't a level layer. A reacted structure lies 3.8 eV lower in r²SCAN+rVV10. Its own record lists doubts.", "r²SCAN+rVV10": -0.77, "HSE06+D3(BJ)": -0.47}], "agreement": {"margin": 0.05, "all methods": {"on_each_member's_sign": {"agree": 3, "disagree": 0}, "on_each_pair's_order": {"agree": 3, "disagree": 0}}, "HSE06+D3(BJ) against r²SCAN+rVV10": {"on_each_member's_sign": {"agree": 3, "disagree": 0}, "on_each_pair's_order": {"agree": 3, "disagree": 0}, "mean_difference": 0.04, "mean_absolute_difference_as_percent_of_the_mean_size": 15.7, "mean_absolute_difference_in_changes_between_members_as_percent_of_their_mean_size": 22.4}}}, {"quantity": "binding of the last atom, against a lone adatom, in eV", "methods_and_checks": ["Slab DFT in our DFT code, on the lowest flat and heaped clusters that a search with learned potentials and DFT found. Each semilocal method relaxed those, and any hybrid's or VASP's values are single points. A positive binding is a gain. One that breaks or much stretches a bond of the slab counts as reacted, and is used only where no other was found, or where most clusters react. A cluster is heaped if an atom sits on top of others, or stands over 1.2 Å above one and clearly further from the slab, so an upright one counts. Any other is called flat, and can be tilted, puckered or even three-dimensional. Either may be a saddle. This method missed our own marks against measurements. In r²SCAN+rVV10, dimers' binding on metals had a median error of 47% (0.09 eV; always guessing the measured median gives 34%), too strong in 6 of 14, with the right sign in 10 of 11 changes over 0.1 eV. Lone atoms' binding, nearly all on metals, had a median error of 26% (0.53 eV; always guessing the measured median gives 15%), too strong in 21 of 26, with the right sign in 48 of 62 changes over 0.1 eV. Whether the flat cluster of six is the lower gave the observed wetting in 50 of 59 pairs, and wrongly said 'wets' in 9 and 'does not wet' in 0, while guessing that metals alone are wetted gets 50. No nitride, silica or passivated face was among these. The search can miss a form's lowest cluster, and the slab, its mesh or a sheet's cell can be too small. A search of twice the effort from another seed, on 25 random pairs whose surface mostly stays intact, ended over 0.1 eV lower for 8 of 129 structures and as much higher for 1 (by at most 1.2 eV, or 11% of that one's binding against free atoms). It found 6 forms that the first hadn't, and missed 3. With a denser mesh (and a metal one layer thicker) or a wider sheet, the binding per atom of 12 clusters of four against free atoms moved by at most 0.09 eV (2%). Heaped less flat moved by at most 0.11 eV (10% of its mean size), but for one case whose new search missed the lowest heap, by 2.0 eV."], "members": [{"member": "2 atoms", "note": "Its flat form's atoms differ in height by 1.3 Å, so that form isn't a level layer. A reacted structure lies 2.5 eV lower in r²SCAN+rVV10. Its own record lists doubts.", "r²SCAN+rVV10": -1.1, "HSE06+D3(BJ)": -1.18}, {"member": "3 atoms", "note": "Its flat form's atoms differ in height by 1.2 Å, so that form isn't a level layer. A reacted structure lies 3.8 eV lower in r²SCAN+rVV10. Its own record lists doubts.", "r²SCAN+rVV10": -0.4}, {"member": "4 atoms", "note": "Its flat form's atoms differ in height by 1.2 Å, so that form isn't a level layer. A reacted structure lies 4.7 eV lower in r²SCAN+rVV10. Its own record lists doubts.", "r²SCAN+rVV10": -0.36}]}, {"quantity": "energy per atom over the bulk metal, in eV", "methods_and_checks": ["Slab DFT in our DFT code, on the lowest flat and heaped clusters that a search with learned potentials and DFT found. Each semilocal method relaxed those, and any hybrid's or VASP's values are single points. A positive binding is a gain. One that breaks or much stretches a bond of the slab counts as reacted, and is used only where no other was found, or where most clusters react. A cluster is heaped if an atom sits on top of others, or stands over 1.2 Å above one and clearly further from the slab, so an upright one counts. Any other is called flat, and can be tilted, puckered or even three-dimensional. Either may be a saddle. This method missed our own marks against measurements. In r²SCAN+rVV10, dimers' binding on metals had a median error of 47% (0.09 eV; always guessing the measured median gives 34%), too strong in 6 of 14, with the right sign in 10 of 11 changes over 0.1 eV. Lone atoms' binding, nearly all on metals, had a median error of 26% (0.53 eV; always guessing the measured median gives 15%), too strong in 21 of 26, with the right sign in 48 of 62 changes over 0.1 eV. Whether the flat cluster of six is the lower gave the observed wetting in 50 of 59 pairs, and wrongly said 'wets' in 9 and 'does not wet' in 0, while guessing that metals alone are wetted gets 50. No nitride, silica or passivated face was among these. The search can miss a form's lowest cluster, and the slab, its mesh or a sheet's cell can be too small. A search of twice the effort from another seed, on 25 random pairs whose surface mostly stays intact, ended over 0.1 eV lower for 8 of 129 structures and as much higher for 1 (by at most 1.2 eV, or 11% of that one's binding against free atoms). It found 6 forms that the first hadn't, and missed 3. With a denser mesh (and a metal one layer thicker) or a wider sheet, the binding per atom of 12 clusters of four against free atoms moved by at most 0.09 eV (2%). Heaped less flat moved by at most 0.11 eV (10% of its mean size), but for one case whose new search missed the lowest heap, by 2.0 eV."], "members": [{"member": "2 atoms", "note": "Its flat form's atoms differ in height by 1.3 Å, so that form isn't a level layer. A reacted structure lies 2.5 eV lower in r²SCAN+rVV10. Its own record lists doubts.", "r²SCAN+rVV10": 1.7}, {"member": "3 atoms", "note": "Its flat form's atoms differ in height by 1.2 Å, so that form isn't a level layer. A reacted structure lies 3.8 eV lower in r²SCAN+rVV10. Its own record lists doubts.", "r²SCAN+rVV10": 1.65}, {"member": "4 atoms", "note": "Its flat form's atoms differ in height by 1.2 Å, so that form isn't a level layer. A reacted structure lies 4.7 eV lower in r²SCAN+rVV10. Its own record lists doubts.", "r²SCAN+rVV10": 1.61, "PBEsol": 1.39, "rev-vdW-DF2": 1.37}, {"member": "6 atoms", "note": "Its flat form's atoms differ in height by 2.1 Å, so that form isn't a level layer. A reacted structure lies 3.8 eV lower in r²SCAN+rVV10. Its own record lists doubts.", "r²SCAN+rVV10": 1.38}]}]}